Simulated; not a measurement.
{"material": "Pm-3m CsPbF₃(100) on I-42d CdSiAs₂(110)", "family": "junctions of semiconductors and insulators", "design": {"substrate": "CdSiAs2", "film": "CsPbF3", "fit": 1}, "method": "One abrupt interface between two stoichiometric slabs in vacuum, at 0 K, with the film strained to the substrate. Indices are on the axes of each space group's standard setting. Each crystal was relaxed beforehand in r²SCAN+rVV10 in VASP. The learned potential PET-MAD ranked its faces and endings, and with D3 chose the arrangement, and but for magnetic metals and some other magnets set the film's thinning and inner displacements and each slab's far face, which DFT holds as they are. r²SCAN+rVV10 in our DFT code (PAW, 480 eV, dipole correction) relaxed up to 6 Å on each side of the interface, and the same atoms of each slab alone, for up to three pairs of endings. The values are those of the pair with the highest work of separation less the cost of its two cuts, which is the potential's less what the bare slabs gain in DFT. Band edges are those of the unstrained bulk crystals in HSE06, plus any spin–orbit shift, lined up by the atoms' potentials in each slab's middle, and followed to the interface along any field there. The spin–orbit shifts of CsPbF₃ are HSE06's own, on that build. They're how far the whole zone's edges move, against the mean potential, when the coupling is turned on. The spin–orbit shifts of CdSiAs₂ are from r²SCAN in VASP.", "check_against_measurements": {"summary": "The valence offsets were compared with published measurements on 103 pairs, whatever face was measured, and the conduction offsets on 40, many of them derived from measured gaps. They were 0.91 and 0.93 eV off (root mean square). Half of the valence offsets were within 0.38 eV, but 19 missed by over 1 eV, and the worst by 3.9 eV. Sorted afterwards, those with a face that is said to be made neutral by a partly filled plane, or with a warning of a field, did no better than predicting no change, and those with a gap of over 6 eV were about 1.2 eV off. The work and the dipole are unchecked. About a fifth of the library was added after this comparison: most of its magnets, ordered alloys and semimetals, every crystal of over 24 atoms, and those with Pr, Nd or a noble gas.", "properties": {"valence offset": {"bar": "missed, with a mean error in a change of 0.92 eV, against a bar of 0.35 and 1.76 for predicting no change", "least_change_taken_as_resolved": "0.95 eV"}, "conduction offset": {"bar": "missed, with a mean error in a change of 0.70 eV, against a bar of 0.35 and 1.42 for predicting no change", "least_change_taken_as_resolved": "0.95 eV"}}}, "known_limit": "Our DFT code often warns that a k-mesh, which is shifted off Γ, lacks the crystal's symmetry. For 107 bulk crystals with that warning, the HSE06 gaps were within 0.1 eV of VASP's. Its effect on the slabs is untested.", "warnings": ["Nothing tests how far the two crystals would react in time, or whether this interface could be grown. Other faces, endings or oxygen contents can give very different values."], "caution": "Some of these results are doubtful; see the notes after them.", "substrate": {"formula": "CdSiAs2", "space_group": "I-42d", "lattice_lengths_A": [5.9, 5.9, 10.918], "face": "(110)", "cells_in_the_ending": 1, "outer_planes_before_relaxing": "CdSiAs, As at 0.3 Å, CdSiAs at 2.2 Å, As at 2.4 Å", "on_the_relaxed_bare_face": "each element's outermost atom lies at a depth of 0.0 Å for As, 0.9 Å for Cd and 1.0 Å for Si", "hse06_gap_eV": 1.45, "r2scan_rvv10_gap_without_spin_orbit_coupling_eV": 1.13, "spin_orbit_coupling_included": true, "bare_ionisation_energy_eV": 5.31, "bare_electron_affinity_eV": 3.86}, "film": {"formula": "CsPbF3", "space_group": "Pm-3m", "lattice_lengths_A": [4.801, 4.801, 4.801], "face": "(100)", "cells_in_the_ending": 1, "outer_planes_before_relaxing": "PbF₂, CsF at 2.4 Å", "on_the_relaxed_bare_face": "each element's outermost atom lies at a depth of 0.0 Å for Pb, 0.4 Å for F and 2.4 Å for Cs", "note": "The lattice lengths are the unstrained crystal's, and the bare levels the strained film's.", "hse06_gap_eV": 2.59, "r2scan_rvv10_gap_without_spin_orbit_coupling_eV": 3.04, "spin_orbit_coupling_included": true, "bare_ionisation_energy_eV": 4.7, "bare_electron_affinity_eV": 2.11}, "fit": "6 cells of CsPbF₃(100) on 3 of CdSiAs₂(110), with [011] along [1-11], in 136.6 Å² and 252 atoms; the film is strained by +3.5% and −4.5% in the plane and +0.4% along its normal", "values": {"valence_offset_eV": -1.08, "conduction_offset_eV": 0.06, "work_of_separation_J_per_m2": 0.5, "shortest_distance_across_A": 1.65, "interface_dipole_eV": -1.69, "alignment": "between types I and II, as the two conduction edges are nearly level"}, "standard_errors": {}, "definitions": {"valence_offset_eV": "The film's valence edge less the substrate's.", "conduction_offset_eV": "The film's conduction edge less the substrate's.", "work_of_separation_J_per_m2": "The energy to part the interface into two relaxed slabs, with the film still strained.", "shortest_distance_across_A": "The shortest distance between an atom of the substrate and one of the film.", "interface_dipole_eV": "How far joining raises the film's levels against the substrate's, from where a common vacuum level puts them."}, "search": ["the learned potential PET-MAD, with D3's dispersion, relaxed 32 placings of 2 pairs of endings, and has a work of separation of 0.49 J/m² for this one", "CdSiAs₂ ends, before relaxing and in one cell of its face, in CdSiAs, As at 0.3 Å, CdSiAs at 2.2 Å, As at 2.4 Å", "CsPbF₃ ends, before relaxing and in one cell of its face, in PbF₂, CsF at 2.4 Å"], "other_endings": ["in the same DFT with CsPbF₃ ending in CsF, PbF₂ at 2.4 Å, which ranks 0.30 J/m² behind: valence offset +0.91 eV, conduction offset +2.05 eV, dipole −0.77 eV and work of separation 0.18 J/m², with a bare ionisation energy of 3.63 eV for CsPbF₃ and F–As nearest across (its joined cell's furthest atom, of F, moved 1.27 Å; less sure, for charge in r²SCAN's own bands and a rearranged joined cell)"], "bonding": "shortest distance across 1.65 Å (F–Si, the film's atom first); contacts within 1.17 times their covalent radii and 0.7 Å of both atoms' shortest: F–Si 1.5 per nm² at 1.65–1.66 Å", "structure": {"cell_A": [[6.871, 0.0, 0.0], [1.458, 19.888, 0.0], [0.0, 0.0, 56.0]], "symbols": "As Cd Si As As Cd Si As As Cd Si As As Cd Si As As Cd Si As As Cd Si As As Cd Si As As Cd Si As As Cd Si As As Cd Si As As Cd Si As As Cd Si As As Cd Si As As Cd Si As As Cd Si As As Cd Si As As Cd Si As As Cd Si As As Cd Si As As Cd Si As As Cd Si As As Cd Si As As Cd Si As As Cd Si As As Cd Si As As Cd Si As As Cd Si As As Cd Si As As Cd Si As As Cd Si As As Cd Si As As Cd Si As As Cd Si As Cs F Pb F F Cs F Pb F F Cs F Pb F F Cs F Pb F F Cs F Pb F F Cs F Pb F F Cs F Pb F F Cs F Pb F F Cs F Pb F F Cs F Pb F F Cs F Pb F F Cs F Pb F F Cs F Pb F F Cs F Pb F F Cs F Pb F F Cs F Pb F F Cs F Pb F F Cs F Pb F F Cs F Pb F F Cs F Pb F F Cs F Pb F F Cs F Pb F F Cs F Pb F F Cs F Pb F F", "substrate_atoms": 132, "positions_from_the_learned_potential_A": [[2.68, 6.02, 7.44], [2.22, 3.59, 8.34], [6.37, 0.14, 8.39], [6.68, 2.44, 7.94], [6.08, 5.72, 9.82], [1.73, 6.61, 9.91], [5.93, 3.35, 9.98], [3.7, 2.6, 10.24], [0.25, 2.64, 11.93], [0.02, 0.02, 12.12], [2.5, 3.31, 12.13], [2.62, 5.67, 12.26], [3.52, 2.35, 14.02], [5.97, 3.31, 14.19], [3.44, -0.0, 14.19], [6.25, 5.93, 14.36], [2.82, 5.93, 16.11], [2.53, 3.31, 16.28], [0.0, -0.0, 16.28], [6.95, 2.35, 16.45], [6.05, 5.67, 18.2], [3.44, -0.0, 18.36], [5.97, 3.31, 18.36], [3.72, 2.62, 18.53], [0.28, 2.62, 20.28], [0.0, -0.0, 20.45], [2.53, 3.31, 20.45], [2.61, 5.67, 20.62], [3.52, 2.35, 22.37], [5.97, 3.31, 22.54], [3.44, -0.0, 22.54], [6.25, 5.93, 22.7], [2.83, 5.93, 24.47], [2.52, 3.3, 24.59], [6.86, 0.02, 24.6], [6.93, 2.37, 24.8], [6.08, 5.69, 26.49], [1.7, 6.58, 26.78], [5.93, 3.34, 26.72], [3.7, 2.54, 26.87], [7.03, 2.79, 28.76], [6.46, 0.16, 28.38], [2.29, 3.69, 28.3], [2.52, 5.72, 29.24], [7.74, 12.64, 7.44], [7.28, 10.22, 8.34], [4.56, 6.77, 8.39], [4.88, 9.07, 7.94], [4.27, 12.35, 9.82], [6.8, 13.24, 9.91], [4.13, 9.98, 9.98], [1.9, 9.23, 10.24], [5.32, 9.27, 11.93], [5.08, 6.65, 12.12], [7.57, 9.94, 12.13], [7.69, 12.3, 12.26], [1.71, 8.98, 14.02], [4.16, 9.94, 14.19], [1.63, 6.63, 14.19], [4.45, 12.56, 14.36], [1.01, 12.56, 16.11], [7.6, 9.94, 16.28], [5.07, 6.63, 16.28], [5.15, 8.98, 16.45], [4.24, 12.3, 18.2], [1.63, 6.63, 18.36], [4.16, 9.94, 18.36], [1.92, 9.25, 18.53], [5.35, 9.25, 20.28], [5.07, 6.63, 20.45], [7.6, 9.94, 20.45], [7.68, 12.3, 20.62], [1.71, 8.98, 22.37], [4.16, 9.94, 22.54], [1.63, 6.63, 22.54], [4.45, 12.56, 22.7], [0.99, 12.58, 24.48], [7.6, 9.95, 24.61], [5.07, 6.66, 24.6], [5.14, 9.01, 24.8], [4.28, 12.32, 26.48], [6.75, 13.2, 26.85], [4.15, 9.97, 26.74], [1.91, 9.21, 26.83], [5.25, 9.44, 28.77], [4.72, 6.87, 28.37], [7.55, 10.12, 28.62], [7.56, 12.35, 29.2], [5.94, 19.27, 7.44], [5.48, 16.85, 8.34], [2.76, 13.4, 8.39], [3.07, 15.7, 7.94], [2.47, 18.98, 9.82], [4.99, 19.87, 9.91], [2.32, 16.61, 9.98], [6.96, 15.85, 10.24], [3.51, 15.9, 11.93], [3.28, 13.28, 12.12], [5.77, 16.57, 12.13], [5.88, 18.93, 12.26], [6.78, 15.61, 14.02], [2.36, 16.57, 14.19], [6.7, 13.26, 14.19], [2.64, 19.19, 14.36], [6.08, 19.19, 16.11], [5.8, 16.57, 16.28], [3.26, 13.26, 16.28], [3.34, 15.61, 16.45], [2.44, 18.93, 18.2], [6.7, 13.26, 18.36], [2.36, 16.57, 18.36], [6.98, 15.88, 18.53], [3.55, 15.88, 20.28], [3.26, 13.26, 20.45], [5.8, 16.57, 20.45], [5.87, 18.93, 20.62], [6.78, 15.61, 22.37], [2.36, 16.57, 22.54], [6.7, 13.26, 22.54], [2.64, 19.19, 22.7], [6.08, 19.19, 24.46], [5.77, 16.56, 24.62], [3.25, 13.28, 24.6], [3.3, 15.64, 24.8], [2.45, 18.94, 26.49], [4.94, 19.74, 26.8], [2.27, 16.58, 26.74], [6.9, 15.86, 26.87], [3.33, 16.08, 28.77], [2.88, 13.47, 28.33], [5.63, 16.76, 28.66], [5.68, 19.03, 29.21], [6.4, 7.74, 48.36], [2.5, 7.41, 48.56], [2.91, 7.76, 46.25], [1.28, 6.16, 46.09], [0.97, 9.1, 46.14], [6.28, 7.69, 43.83], [2.85, 7.69, 43.83], [2.85, 7.69, 41.42], [1.01, 6.03, 41.42], [1.25, 9.35, 41.42], [6.28, 7.69, 39.0], [2.85, 7.69, 39.0], [2.85, 7.69, 36.59], [1.01, 6.03, 36.59], [1.25, 9.35, 36.59], [6.23, 7.61, 34.36], [2.49, 7.95, 34.09], [2.79, 7.6, 31.87], [1.01, 6.09, 32.37], [1.23, 9.27, 29.94], [6.88, 14.37, 48.36], [2.99, 14.04, 48.56], [3.39, 14.39, 46.25], [1.76, 12.79, 46.09], [1.45, 15.73, 46.14], [6.77, 14.32, 43.83], [3.33, 14.32, 43.83], [3.33, 14.32, 41.42], [1.5, 12.66, 41.42], [1.74, 15.97, 41.42], [6.77, 14.32, 39.0], [3.33, 14.32, 39.0], [3.33, 14.32, 36.59], [1.5, 12.66, 36.59], [1.74, 15.97, 36.59], [6.67, 14.3, 34.3], [3.56, 14.42, 34.03], [3.0, 14.08, 31.85], [1.47, 12.66, 32.58], [1.7, 15.87, 32.44], [3.21, 11.05, 48.36], [6.18, 10.73, 48.56], [6.59, 11.08, 46.25], [4.96, 9.48, 46.09], [4.64, 12.41, 46.14], [3.09, 11.0, 43.83], [6.53, 11.0, 43.83], [6.53, 11.0, 41.42], [4.69, 9.35, 41.42], [4.93, 12.66, 41.42], [3.09, 11.0, 39.0], [6.53, 11.0, 39.0], [6.53, 11.0, 36.59], [4.69, 9.35, 36.59], [4.93, 12.66, 36.59], [3.08, 10.97, 34.43], [6.6, 10.77, 34.12], [6.25, 10.86, 31.85], [4.58, 9.32, 32.4], [4.8, 12.45, 32.35], [5.91, 1.11, 48.36], [2.01, 0.78, 48.56], [2.42, 1.13, 46.25], [2.25, 19.42, 46.09], [0.48, 2.47, 46.14], [5.8, 1.06, 43.83], [2.36, 1.06, 43.83], [2.36, 1.06, 41.42], [1.98, 19.29, 41.42], [0.77, 2.72, 41.42], [5.8, 1.06, 39.0], [2.36, 1.06, 39.0], [2.36, 1.06, 36.59], [1.98, 19.29, 36.59], [0.77, 2.72, 36.59], [5.93, 1.21, 34.28], [2.41, 1.17, 34.08], [2.59, 1.1, 31.84], [2.12, 19.31, 32.34], [0.84, 2.81, 32.26], [3.69, 17.68, 48.36], [6.66, 17.35, 48.56], [7.07, 17.71, 46.25], [5.44, 16.11, 46.09], [5.13, 19.04, 46.14], [3.58, 17.63, 43.83], [7.01, 17.63, 43.83], [7.01, 17.63, 41.42], [5.17, 15.97, 41.42], [5.42, 19.29, 41.42], [3.58, 17.63, 39.0], [7.01, 17.63, 39.0], [7.01, 17.63, 36.59], [5.17, 15.97, 36.59], [5.42, 19.29, 36.59], [3.65, 17.68, 34.33], [6.88, 17.41, 34.1], [7.29, 17.87, 31.88], [6.17, 15.95, 30.0], [5.58, 19.37, 32.6], [2.72, 4.43, 48.36], [5.69, 4.1, 48.56], [6.1, 4.45, 46.25], [4.47, 2.85, 46.09], [4.16, 5.78, 46.14], [2.61, 4.37, 43.83], [6.04, 4.37, 43.83], [6.04, 4.37, 41.42], [4.2, 2.72, 41.42], [4.45, 6.03, 41.42], [2.61, 4.37, 39.0], [6.04, 4.37, 39.0], [6.04, 4.37, 36.59], [4.2, 2.72, 36.59], [4.45, 6.03, 36.59], [2.6, 4.32, 34.25], [6.05, 4.35, 34.08], [6.11, 4.39, 31.81], [4.32, 2.71, 32.19], [4.32, 6.13, 32.5]], "relaxed_positions_A": [[2.68, 6.02, 7.44], [2.22, 3.59, 8.34], [6.37, 0.14, 8.39], [6.68, 2.44, 7.94], [6.08, 5.72, 9.82], [1.73, 6.61, 9.91], [5.93, 3.35, 9.98], [3.7, 2.6, 10.24], [0.25, 2.64, 11.93], [0.02, 0.02, 12.12], [2.5, 3.31, 12.13], [2.62, 5.67, 12.26], [3.52, 2.35, 14.02], [5.97, 3.31, 14.19], [3.44, 0.0, 14.19], [6.25, 5.93, 14.36], [2.82, 5.93, 16.11], [2.53, 3.31, 16.28], [0.0, 0.0, 16.28], [6.95, 2.35, 16.45], [6.05, 5.67, 18.2], [3.44, 0.0, 18.36], [5.97, 3.31, 18.36], [3.72, 2.62, 18.53], [0.28, 2.62, 20.28], [0.0, 0.0, 20.45], [2.53, 3.31, 20.45], [2.61, 5.67, 20.62], [3.52, 2.35, 22.37], [5.97, 3.31, 22.54], [3.44, 0.0, 22.54], [6.25, 5.93, 22.7], [2.82, 5.93, 24.47], [2.5, 3.3, 24.59], [6.87, 0.01, 24.6], [6.92, 2.37, 24.8], [6.08, 5.69, 26.51], [1.7, 6.57, 26.82], [5.93, 3.34, 26.72], [3.7, 2.54, 26.86], [7.02, 2.79, 28.74], [6.44, 0.15, 28.41], [2.29, 3.68, 28.27], [2.5, 5.67, 29.28], [7.74, 12.64, 7.44], [7.28, 10.22, 8.34], [4.56, 6.77, 8.39], [4.88, 9.07, 7.94], [4.27, 12.35, 9.82], [6.8, 13.24, 9.91], [4.13, 9.98, 9.98], [1.9, 9.23, 10.24], [5.32, 9.27, 11.93], [5.08, 6.65, 12.12], [7.57, 9.94, 12.13], [7.69, 12.3, 12.26], [1.71, 8.98, 14.02], [4.16, 9.94, 14.19], [1.63, 6.63, 14.19], [4.45, 12.56, 14.36], [1.01, 12.56, 16.11], [7.6, 9.94, 16.28], [5.07, 6.63, 16.28], [5.15, 8.98, 16.45], [4.24, 12.3, 18.2], [1.63, 6.63, 18.36], [4.16, 9.94, 18.36], [1.92, 9.25, 18.53], [5.35, 9.25, 20.28], [5.07, 6.63, 20.45], [7.6, 9.94, 20.45], [7.68, 12.3, 20.62], [1.71, 8.98, 22.37], [4.16, 9.94, 22.54], [1.63, 6.63, 22.54], [4.45, 12.56, 22.7], [0.99, 12.58, 24.48], [7.6, 9.96, 24.61], [5.08, 6.66, 24.6], [5.14, 9.01, 24.81], [4.27, 12.31, 26.5], [6.76, 13.2, 26.85], [4.16, 9.96, 26.75], [1.92, 9.2, 26.83], [5.25, 9.44, 28.77], [4.7, 6.86, 28.4], [7.55, 10.1, 28.62], [7.54, 12.34, 29.22], [5.94, 19.27, 7.44], [5.48, 16.85, 8.34], [2.76, 13.4, 8.39], [3.07, 15.7, 7.94], [2.47, 18.98, 9.82], [4.99, 19.87, 9.91], [2.32, 16.61, 9.98], [6.96, 15.85, 10.24], [3.51, 15.9, 11.93], [3.28, 13.28, 12.12], [5.77, 16.57, 12.13], [5.88, 18.93, 12.26], [6.78, 15.61, 14.02], [2.36, 16.57, 14.19], [6.7, 13.26, 14.19], [2.64, 19.19, 14.36], [6.08, 19.19, 16.11], [5.8, 16.57, 16.28], [3.26, 13.26, 16.28], [3.34, 15.61, 16.45], [2.44, 18.93, 18.2], [6.7, 13.26, 18.36], [2.36, 16.57, 18.36], [6.98, 15.88, 18.53], [3.55, 15.88, 20.28], [3.26, 13.26, 20.45], [5.8, 16.57, 20.45], [5.87, 18.93, 20.62], [6.78, 15.61, 22.37], [2.36, 16.57, 22.54], [6.7, 13.26, 22.54], [2.64, 19.19, 22.7], [6.07, 19.19, 24.45], [5.76, 16.55, 24.61], [3.25, 13.28, 24.6], [3.29, 15.63, 24.82], [2.43, 18.93, 26.5], [4.94, 19.72, 26.79], [2.27, 16.58, 26.75], [6.89, 15.86, 26.87], [3.32, 16.08, 28.78], [2.85, 13.47, 28.35], [5.62, 16.73, 28.66], [5.65, 19.0, 29.21], [6.4, 7.74, 48.29], [2.5, 7.41, 48.49], [2.91, 7.76, 46.18], [1.28, 6.16, 46.02], [0.97, 9.1, 46.08], [6.28, 7.69, 43.76], [2.85, 7.69, 43.76], [2.85, 7.69, 41.35], [1.01, 6.03, 41.35], [1.25, 9.35, 41.35], [6.28, 7.69, 38.94], [2.85, 7.69, 38.94], [2.85, 7.69, 36.53], [1.01, 6.03, 36.53], [1.25, 9.35, 36.53], [6.23, 7.61, 34.31], [2.5, 7.93, 34.07], [2.8, 7.61, 31.85], [1.0, 6.08, 32.38], [1.24, 9.27, 29.94], [6.89, 14.37, 48.29], [2.99, 14.04, 48.49], [3.39, 14.39, 46.18], [1.76, 12.79, 46.02], [1.45, 15.73, 46.08], [6.77, 14.32, 43.76], [3.34, 14.32, 43.76], [3.34, 14.32, 41.35], [1.5, 12.66, 41.35], [1.74, 15.98, 41.35], [6.77, 14.32, 38.94], [3.34, 14.32, 38.94], [3.34, 14.32, 36.53], [1.5, 12.66, 36.53], [1.74, 15.98, 36.53], [6.66, 14.31, 34.26], [3.58, 14.44, 34.0], [3.0, 14.08, 31.82], [1.48, 12.68, 32.59], [1.7, 15.85, 32.43], [3.21, 11.06, 48.29], [6.18, 10.73, 48.49], [6.59, 11.08, 46.18], [4.96, 9.48, 46.02], [4.65, 12.41, 46.08], [3.09, 11.0, 43.76], [6.53, 11.0, 43.76], [6.53, 11.0, 41.35], [4.69, 9.35, 41.35], [4.93, 12.66, 41.35], [3.09, 11.0, 38.94], [6.53, 11.0, 38.94], [6.53, 11.0, 36.53], [4.69, 9.35, 36.53], [4.93, 12.66, 36.53], [3.06, 10.96, 34.37], [6.62, 10.76, 34.1], [6.24, 10.85, 31.82], [4.57, 9.31, 32.41], [4.81, 12.44, 32.37], [5.91, 1.11, 48.29], [2.01, 0.78, 48.49], [2.42, 1.13, 46.18], [2.25, 19.42, 46.02], [0.48, 2.47, 46.08], [5.8, 1.06, 43.76], [2.36, 1.06, 43.76], [2.36, 1.06, 41.35], [1.98, 19.29, 41.35], [0.77, 2.72, 41.35], [5.8, 1.06, 38.94], [2.36, 1.06, 38.94], [2.36, 1.06, 36.53], [1.98, 19.29, 36.53], [0.77, 2.72, 36.53], [5.93, 1.2, 34.23], [2.41, 1.18, 34.05], [2.61, 1.13, 31.81], [2.1, 19.31, 32.34], [0.85, 2.82, 32.27], [3.69, 17.69, 48.29], [6.66, 17.36, 48.49], [7.07, 17.71, 46.18], [5.44, 16.11, 46.02], [5.13, 19.04, 46.08], [3.58, 17.63, 43.76], [7.01, 17.63, 43.76], [7.01, 17.63, 41.35], [5.17, 15.98, 41.35], [5.42, 19.29, 41.35], [3.58, 17.63, 38.94], [7.01, 17.63, 38.94], [7.01, 17.63, 36.53], [5.17, 15.98, 36.53], [5.42, 19.29, 36.53], [3.67, 17.66, 34.25], [6.87, 17.44, 34.08], [7.29, 17.88, 31.85], [6.17, 15.92, 29.98], [5.6, 19.4, 32.58], [2.72, 4.43, 48.29], [5.69, 4.1, 48.49], [6.1, 4.45, 46.18], [4.47, 2.85, 46.02], [4.16, 5.78, 46.08], [2.61, 4.38, 43.76], [6.04, 4.38, 43.76], [6.04, 4.38, 41.35], [4.2, 2.72, 41.35], [4.45, 6.03, 41.35], [2.61, 4.38, 38.94], [6.04, 4.38, 38.94], [6.04, 4.38, 36.53], [4.2, 2.72, 36.53], [4.45, 6.03, 36.53], [2.63, 4.33, 34.2], [6.04, 4.36, 34.06], [6.14, 4.41, 31.78], [4.32, 2.7, 32.19], [4.32, 6.15, 32.47]], "largest_force_eV_per_A": 0.065}, "notes_on_the_results": {"warnings": ["The joined cell has rearranged, moving an atom of F in CsPbF₃ by 2.0 Å, and another search could end elsewhere.", "The crystals have begun to react or mix, and the values include that. These atoms have lost at least half of their shortest bonds to their own crystal, and are bonded to the other: 2 F of CsPbF₃ (from Pb to Si).", "In the joined cell, through much of the slab of CsPbF₃, some distances between neighbours have changed by about 0.5 Å beyond any strain, so it may no longer have the structure that is named.", "The comparison with measurements had no search of the whole zone, and took every spin–orbit shift from r²SCAN, so it doesn't test how the edges of CsPbF₃ are found here."]}, "run_times": ["structure search with the learned potential PET-MAD and D3 (252 atoms): 737 s on 16 vCPUs (AMD EPYC).", "r²SCAN+rVV10 potentials and edges of a bulk crystal in our DFT code, 2 runs (5 to 8 atoms): 5 to 9 s each on 16 vCPUs (AMD EPYC, Intel Xeon).", "HSE06 band edges of a bulk crystal in our DFT code, 2 runs (5 to 8 atoms): 5 to 12 s each on 16 vCPUs (AMD EPYC).", "r²SCAN+rVV10 relaxation of a slab in our DFT code, 5 runs (120 to 252 atoms): 113 to 1,499 s each on 16 vCPUs (Intel Xeon).", "r²SCAN+rVV10 single point of a slab in our DFT code, 2 runs (252 atoms): 536 to 655 s each on 60 vCPUs (AMD EPYC, Intel Xeon).", "r²SCAN+rVV10 single point of a slab in our DFT code, 3 runs (120 to 132 atoms): 130 to 220 s each on 16 vCPUs (AMD EPYC, Intel Xeon).", "HSE06 band edges of CdSiAs₂, at listed points and over the zone, in our DFT code (8 atoms): 15 s on 16 vCPUs (AMD EPYC).", "HSE06 band edges of CsPbF₃, at listed points and over the zone, in our DFT code (5 atoms): 9 s on 16 vCPUs (AMD EPYC).", "HSE06 band edges of CsPbF₃ over the zone, without and with spin–orbit coupling, each started from r²SCAN, in our DFT code (5 atoms): 24 s on 16 vCPUs (Intel Xeon)."]}